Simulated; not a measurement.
{"property": "nucleation of a metal on a surface: a small cluster, flat against heaped", "metal": "Au", "atoms": 3, "substrate": "TiN(111), with a full layer of O in the places of the next N", "series": ["Au clusters on TiN(111), with a full layer of O in the places of the next N, by the number of atoms", "Clusters of 3 atoms on TiN(111), with a full layer of O in the places of the next N, by the metal", "Clusters of 3 Au atoms, by the substrate"], "slab": "The slab was cut from the bulk crystal, with 7 atomic layers, of which 4 are Ti. The lowest 3 are held at the bulk's places. A held layer of O covers its back. Its cell has 108 atoms. The full, ordered layer is an idealised ending.", "method": "Plane-wave PAW DFT, with a dipole correction, a 3×3 k-mesh and 0.15 eV of Gaussian smearing, from which the energies are extrapolated to none. r²SCAN+rVV10 (cutoff 570 eV) chose the structures. RPBE (510 eV) and PBEsol (510 eV) relaxed those again wherever they give a value, with no wider search. All are on r²SCAN+rVV10's lattice. In the DFT code each final energy had a search for lower electronic states with collinear spins, which doesn't try every magnetic order. There is no spin–orbit, zero-point or thermal term, and no vibrations were calculated. The free atom is in each method's lowest state, which needn't be the real atom's.", "search": "The learned potentials PET-MAD-S v1.6.0 and PET-OMat-S v1.0.0 (with D3) and a third one relaxed 386 random, grown and altered starts, and any that split or came within 4.3 Å of its periodic image was dropped. r²SCAN+rVV10 at 450 eV on a 2×2 k-mesh shifted off Γ began to relax 15 of their low structures, and went on with 6, of which 2 had the full settings. A potential also chose some of the relaxations' steps, but every structure here ends on DFT's own forces (at most 0.06 eV/Å, or 0.08 in the other relaxed methods).", "definitions": "A cluster is heaped if an atom sits on top of others, or stands over 1.2 Å above one and clearly further from the slab, so an upright one counts. Any other is called flat, and can be tilted, puckered or even three-dimensional. Either may be a saddle. One under which a bond of the slab has parted counts apart, as reacted. Reactions, alloying and defects weren't searched for. But for their difference, the energies are of the lower of flat and heaped, and a positive binding is a gain.", "known_errors": "This method missed our own marks against measurements. In r²SCAN+rVV10, dimers' binding on metals had a median error of 47% (0.09 eV; always guessing the measured median gives 34%), too strong in 6 of 14, with the right sign in 10 of 11 changes over 0.1 eV. Lone atoms' binding, nearly all on metals, had a median error of 26% (0.53 eV; always guessing the measured median gives 15%), too strong in 21 of 26, with the right sign in 48 of 62 changes over 0.1 eV. Whether the flat cluster of six is the lower gave the observed wetting in 50 of 59 pairs, and wrongly said 'wets' in 9 and 'does not wet' in 0, while guessing that metals alone are wetted gets 50. No nitride, silica or passivated face was among these. A search of twice the effort from another seed, on 25 random pairs of this sort, ended over 0.1 eV lower for 8 of 129 structures and as much higher for 1 (by at most 1.2 eV, or 11% of that one's binding against free atoms). It found 6 forms that the first hadn't, and missed 3. With a denser mesh (and a metal one layer thicker) or a wider sheet, the binding per atom of 12 clusters of four against free atoms moved by at most 0.09 eV (2%). Heaped less flat moved by at most 0.11 eV (10% of its mean size), but for one case whose new search missed the lowest heap, by 2.0 eV.", "doubts": ["Some of these results are doubtful; see the notes after them."], "energies_eV": {"binding per atom, against lone adatoms": {"r²SCAN+rVV10": 1.48, "RPBE": 1.22, "PBEsol": 1.49}, "binding of the last atom, against a lone adatom": {"r²SCAN+rVV10": 2.15, "RPBE": 1.41, "PBEsol": 2.11}, "energy per atom over the bulk metal": {"r²SCAN+rVV10": 1.74, "RPBE": 1.19, "PBEsol": 1.71}, "binding per atom, against free atoms": {"r²SCAN+rVV10": 2.08, "RPBE": 1.27, "PBEsol": 2.03}}, "agreement_on_the_sign": {"binding per atom, against lone adatoms": "all 3 methods agree"}, "forms_not_found": {"flat": "Of the flat structures that r²SCAN+rVV10 followed, 4 became heaped and 1 reacted with the surface."}, "reacted_over_the_lowest_intact_in_r²SCAN+rVV10_eV": -0.33, "structures_in_r²SCAN+rVV10": {"surface_cell_ang": [[10.35, 0.0], [-5.17, 8.96]], "heaped": {"shape": "planar", "raised_atoms": 1, "distances_between_neighbours_ang": [2.54, 2.54, 2.87], "each_atom's_nearest_in_the_slab_ang": ["O 2.16", "O 4.36", "O 2.17"], "heights_over_the_clean_slab's_highest_atom_but_H_ang": [1.95, 4.06, 1.97], "largest_move_of_a_slab_atom_but_H_ang": 0.12, "bader_charge_e": 0.61, "atoms'_Hirshfeld_moments_muB": [0.0, 0.0, 0.0], "moment_of_the_cell_muB": 0.0, "work_function_eV": 4.49, "binding_within_the_cluster_lifted_off_and_frozen_eV": 3.96, "binding_of_that_frozen_cluster_to_the_slab_eV": 2.28, "distance_to_its_periodic_image_ang": 7.5, "atoms_from_its_middle_ang": ["Au -0.71 1.24 -0.71", "Au -0.01 0.01 1.40", "Au 0.72 -1.25 -0.69"], "nearest_slab_atoms_ang": ["O -1.28 2.22 -2.55", "O 1.27 -2.20 -2.56", "O 1.32 0.77 -2.69", "O -1.32 -0.76 -2.69", "Ti -0.42 0.73 -3.67", "Ti -0.45 -2.25 -3.64", "Ti 2.17 -0.73 -3.64"]}, "reacted": {"shape": "a line", "distances_between_neighbours_ang": [2.51, 2.61], "each_atom's_nearest_in_the_slab_ang": ["Ti 2.58", "Ti 2.58", "O 2.27"], "heights_over_the_clean_slab's_highest_atom_but_H_ang": [3.04, 3.07, 2.02], "slab_bonds_parted": {"N–Ti": 3, "Ti–Ti": 3}, "largest_move_of_a_slab_atom_but_H_ang": 1.76, "bader_charge_e": -0.41, "atoms'_Hirshfeld_moments_muB": [0.0, 0.0, 0.0], "moment_of_the_cell_muB": 0.0, "work_function_eV": 5.15, "distance_to_its_periodic_image_ang": 6.1, "atoms_from_its_middle_ang": ["Au 0.41 -2.46 0.33", "Au 0.03 0.12 0.36", "Au -0.44 2.35 -0.69"], "nearest_slab_atoms_ang": ["O -0.85 3.38 -2.67", "Ti 0.07 -1.17 -1.87", "O -0.85 0.24 -2.68", "O 1.77 1.84 -2.71", "Ti 0.04 1.77 -3.69", "O -0.84 -2.62 -2.60"]}}, "lone_adatom": {"binding_against_the_free_atom_eV": {"r²SCAN+rVV10": 0.6, "RPBE": 0.05, "PBEsol": 0.54}, "in_r²SCAN+rVV10": {"each_atom's_nearest_in_the_slab_ang": ["O 2.10"], "heights_over_the_clean_slab's_highest_atom_but_H_ang": [2.17], "largest_move_of_a_slab_atom_but_H_ang": 0.06, "bader_charge_e": 0.23, "atoms'_Hirshfeld_moments_muB": [0.4], "moment_of_the_cell_muB": 0.5, "work_function_eV": 5.32}}, "free_atom's_unpaired_electrons": {"r²SCAN+rVV10": 1.0, "RPBE": 1.0, "PBEsol": 1.0}, "bulk_metal_cohesive_energy_eV": {"r²SCAN+rVV10": 3.82, "RPBE": 2.46, "PBEsol": 3.73}, "clean_slab_in_r²SCAN+rVV10": {"work_function_eV": 5.64}, "other_runs": "Those of the lone adatom, the clean slab and the other references are in this pair's record of two atoms, and each smaller cluster's in its own.", "notes_on_the_results": {"doubts": ["With 1 and 3 Au a reacted structure lies lower in r²SCAN+rVV10, so the intact ones that the energies use are only metastable."]}, "run_times": ["relaxations with a learned potential, and not DFT, 3 runs (111 atoms): 1 to 14 s each on one shared H100.", "search for a cluster's structures on the learned potential PET-MAD-S v1.6.0 (111 atoms): 427 s on 8 vCPUs (AMD EPYC).", "search for a cluster's structures on the learned potential PET-OMat-S v1.0.0 (111 atoms): 251 s on 8 vCPUs (AMD EPYC).", "r²SCAN+rVV10 points of a first look at a cluster (first steps chosen on PET-MAD-S v1.6.0, corrected to them), in the DFT code, 5 runs (111 atoms): 138 to 187 s each on 8 vCPUs (AMD EPYC 9755).", "r²SCAN+rVV10 points of a first look at a cluster (first steps chosen on PET-OMat-S v1.0.0, corrected to them), in the DFT code, 6 runs (111 atoms): 150 to 376 s each on 8 vCPUs (AMD EPYC, Intel Xeon).", "r²SCAN+rVV10 points of a first look at a cluster, in the DFT code, 4 runs (111 atoms): 132 to 289 s each on 8 vCPUs (AMD EPYC, Intel Xeon).", "r²SCAN+rVV10 points that relax a cluster (first steps chosen on PET-OMat-S v1.0.0, corrected to them), in the DFT code, 3 runs (111 atoms): 672 to 857 s each on 8 vCPUs (AMD EPYC 9755, Intel Xeon).", "r²SCAN+rVV10 points that relax a cluster, with the search for lower states (first steps chosen on PET-MAD-S v1.6.0, corrected to them), in the DFT code (111 atoms): 911 s on 32 vCPUs (AMD EPYC 9755).", "r²SCAN+rVV10 points that relax a cluster, with the search for lower states (first steps chosen on PET-OMat-S v1.0.0, corrected to them), in the DFT code (111 atoms): 936 s on 32 vCPUs (AMD EPYC 9755).", "RPBE points that relax a cluster, with the search for lower states (first steps chosen on PET-MAD-S v1.6.0, corrected to them), in the DFT code (111 atoms): 419 s on 32 vCPUs (AMD EPYC 9755).", "PBEsol points that relax a cluster, with the search for lower states (first steps chosen on PET-MAD-S v1.6.0, corrected to them), in the DFT code (111 atoms): 227 s on 32 vCPUs (AMD EPYC).", "r²SCAN+rVV10 single points of a cluster lifted off its slab, with the search for lower states, in the DFT code (3 atoms): 76 s on 8 vCPUs (AMD EPYC)."]}